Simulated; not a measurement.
{"formula": "CaHAt2", "space_group": "P-1", "property": "orbital make-up of the electronic states", "method": {"name": "r²SCAN+rVV10, with Löwdin's projections of the states", "program": "our DFT code", "known_error": "In our tests on 61 crystals, our DFT code and VASP agreed within 0.05 eV on a centre and 1 point on a share nine times in ten, but another choice of orbitals often changes a share by 10 to 60% of itself, and typically moves a centre by 0.1 eV, or by 0.3 for an early metal's d and 0.7 for a metal's p."}, "notes": ["Our DFT code projects the states on free atoms' orbitals, made orthogonal by Löwdin's method, and our own script averages over energy, so counts and shares are approximate.", "A shell's centre is the mean energy of the middle 80% of its filled states, over all its element's atoms, and its marks are the means around their 10% and 90% points. Its count includes its share of the bonds, so a formally empty shell has one too.", "Energies are from the valence-band top, and states are counted down to −12 eV, or −17 for At 6p. A shell may have gaps between its marks, so its centre is a mean and needn't be a level. Weight in a distant band can pull a mark far out, and the centre too.", "The shares of the highest filled and the lowest empty state are means over any states that are degenerate with them. Those within 0.3 eV can differ, since a flatter band nearby can outweigh that state.", "The rest of the states lies in shells that aren't named, such as most elements' outer s, or in no orbital, as between the atoms. Most metals' empty p shells aren't projected on, so their neighbours' counts and shares take in part of that weight.", "The empty d shell of Ca is projected on for the shares, and not for the counts.", "The d shell of Ca is wide enough to take in part of the neighbours' states, so its weight in the filled states can be too high.", "These states are calculated without spin–orbit coupling, which would split At 6p.", "The remaining notes are on the crystal's structure and ground state.", "Nearly all the compounds of At from which the hull is built are copies of like elements' compounds, so a missing competing phase is likelier than usual.", "Spin–orbit coupling, left out unless a result names it, is strong in At. In our r²SCAN tests it raised four astatides' formation energies by 0.2 eV per At atom, lowered KAtF₄'s by as much, and narrowed the astatides' gaps by up to 0.9 eV.", "The gap in r²SCAN+rVV10 is typically 20 to 30% too narrow, by our tests.", "With spin–orbit coupling a gap in r²SCAN+rVV10 is usually too narrow, so it needn't be nearer the real one than the gap without."], "structure": {"cell": {"a": 4.588, "b": 7.972, "c": 9.023, "alpha": 116.78, "beta": 104.64, "gamma": 90.07}, "sites": [["Ca", "2i", 0.2448, 0.2461, 0.4912], ["H", "2i", 0.0584, 0.0296, -0.0033], ["At", "2i", 0.132, 0.4704, 0.2625], ["At", "2i", 0.371, 0.0487, 0.7407]], "relaxed_in": "r²SCAN+rVV10", "starting_structure": "a guess, made by putting other elements into another crystal's structure, with its cell estimated from like compounds, by learned potentials and a fit to DFT's volumes"}, "values": {"filled_shells": {"H 1s": {"electrons_per_atom": 1.0, "centre_eV": -4.98, "lower_mark_eV": -5.0, "upper_mark_eV": -3.6}, "At 6p": {"electrons_per_atom": 5.6, "centre_eV": -1.11, "lower_mark_eV": -2.1, "upper_mark_eV": -0.4}}, "shares_within_0.3_eV_of_the_valence_band_top_percent": {"At 6p": 97, "Ca 3d": 2, "the rest": 1}, "shares_within_0.3_eV_of_the_conduction_band_bottom_percent": {"Ca 3d": 83, "At 6p": 4, "the rest": 12}, "shares_of_the_highest_filled_state_percent": {"At 6p": 99, "the rest": 1}, "shares_of_the_lowest_empty_state_percent": {"Ca 3d": 84, "At 6p": 3, "the rest": 13}}, "ground_state": {"method": "r²SCAN+rVV10", "program": "our DFT code", "energy_above_hull_meV_per_atom": 22, "magnetic_order": "none"}, "run_times": {"this_property": ["Our DFT code, r²SCAN+rVV10 single point with density of states, 2 runs (8 atoms, 96 k-points, 728-point k-mesh for the density of states): 39 to 69 s each on 16 vCPUs.", "Of these, the runs added for the analysis of the shells (methods run: r²SCAN+rVV10) used 18 vCPU-minutes.", "Of these, the runs added for the analysis of the band edges (methods run: r²SCAN+rVV10) used 10 vCPU-minutes.", "A calculation may also rest on runs that weren't added for it."]}}